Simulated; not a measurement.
{"material": "Pm-3m SrZrO₃(100) on F-43m ZnS(110)", "family": "junctions of semiconductors and insulators", "design": {"substrate": "ZnS", "film": "SrZrO3 Pm-3m", "fit": 1}, "method": "One abrupt interface between two stoichiometric slabs in vacuum, at 0 K, with the film strained to the substrate. Indices are on the axes of each space group's standard setting. Each crystal was relaxed beforehand in r²SCAN+rVV10 in VASP. The learned potential PET-MAD ranked its faces and endings, and with D3 chose the arrangement, and but for magnetic metals and some other magnets set the film's thinning and inner displacements and each slab's far face, which DFT holds as they are. r²SCAN+rVV10 in our DFT code (PAW, 480 eV, dipole correction) relaxed up to 6 Å on each side of the interface, and the same atoms of each slab alone, for up to three pairs of endings. The values are those of the pair with the highest work of separation less the cost of its two cuts, which is the potential's less what the bare slabs gain in DFT. Band edges are those of the unstrained bulk crystals in HSE06, plus any spin–orbit shift from r²SCAN in VASP, lined up by the atoms' potentials in each slab's middle, and followed to the interface along any field there.", "check_against_measurements": {"summary": "The valence offsets were compared with published measurements on 103 pairs, whatever face was measured, and the conduction offsets on 40, many of them derived from measured gaps. They were 0.91 and 0.93 eV off (root mean square). Half of the valence offsets were within 0.38 eV, but 19 missed by over 1 eV, and the worst by 3.9 eV. Sorted afterwards, those with a face that is said to be made neutral by a partly filled plane, or with a warning of a field, did no better than predicting no change, and those with a gap of over 6 eV were about 1.2 eV off. The work and the dipole are unchecked. About a fifth of the library was added after this comparison: most of its magnets, ordered alloys and semimetals, every crystal of over 24 atoms, and those with Pr, Nd or a noble gas.", "properties": {"valence offset": {"bar": "missed, with a mean error in a change of 0.92 eV, against a bar of 0.35 and 1.76 for predicting no change", "least_change_taken_as_resolved": "0.95 eV"}, "conduction offset": {"bar": "missed, with a mean error in a change of 0.70 eV, against a bar of 0.35 and 1.42 for predicting no change", "least_change_taken_as_resolved": "0.95 eV"}}}, "known_limit": "Our DFT code often warns that a k-mesh, which is shifted off Γ, lacks the crystal's symmetry. For 107 bulk crystals with that warning, the HSE06 gaps were within 0.1 eV of VASP's. Its effect on the slabs is untested.", "warnings": ["Nothing tests how far the two crystals would react in time, or whether this interface could be grown. Other faces, endings or oxygen contents can give very different values."], "substrate": {"formula": "ZnS", "space_group": "F-43m", "lattice_lengths_A": [5.37, 5.37, 5.37], "face": "(110)", "cells_in_the_ending": 1, "outer_planes_before_relaxing": "ZnS, ZnS at 1.9 Å", "on_the_relaxed_bare_face": "each element's outermost atom lies at a depth of 0.0 Å for S and 0.6 Å for Zn", "hse06_gap_eV": 3.4, "r2scan_rvv10_gap_without_spin_orbit_coupling_eV": 2.7, "spin_orbit_coupling_included": true, "bare_ionisation_energy_eV": 6.79, "bare_electron_affinity_eV": 3.39}, "film": {"formula": "SrZrO3", "space_group": "Pm-3m", "lattice_lengths_A": [4.14, 4.14, 4.14], "face": "(100)", "cells_in_the_ending": 1, "outer_planes_before_relaxing": "SrO, ZrO₂ at 2.1 Å", "on_the_relaxed_bare_face": "each element's outermost atom lies at a depth of 0.0 Å for O, 0.1 Å for Sr and 1.9 Å for Zr", "note": "The lattice lengths are the unstrained crystal's, and the bare levels the strained film's.", "hse06_gap_eV": 4.85, "r2scan_rvv10_gap_without_spin_orbit_coupling_eV": 3.9, "spin_orbit_coupling_included": true, "bare_ionisation_energy_eV": 5.25, "bare_electron_affinity_eV": 0.4}, "fit": "6 cells of SrZrO₃(100) on 5 of ZnS(110), with [012] along [1-11], in 102.0 Å² and 250 atoms; the film is strained by +2.6% and −3.3% in the plane and +0.4% along its normal", "values": {"valence_offset_eV": -1.06, "conduction_offset_eV": 0.39, "work_of_separation_J_per_m2": 0.79, "shortest_distance_across_A": 1.95, "interface_dipole_eV": -2.61, "alignment": "straddling (type I), with the lower conduction edge in ZnS and the higher valence edge in ZnS"}, "standard_errors": {}, "definitions": {"valence_offset_eV": "The film's valence edge less the substrate's.", "conduction_offset_eV": "The film's conduction edge less the substrate's.", "work_of_separation_J_per_m2": "The energy to part the interface into two relaxed slabs, with the film still strained.", "shortest_distance_across_A": "The shortest distance between an atom of the substrate and one of the film.", "interface_dipole_eV": "How far joining raises the film's levels against the substrate's, from where a common vacuum level puts them."}, "search": ["the learned potential PET-MAD, with D3's dispersion, relaxed 32 placings of 2 pairs of endings, and has a work of separation of 0.85 J/m² for this one", "ZnS ends, before relaxing and in one cell of its face, in ZnS, ZnS at 1.9 Å", "SrZrO₃ ends, before relaxing and in one cell of its face, in SrO, ZrO₂ at 2.1 Å"], "other_endings": ["in the same DFT with SrZrO₃ ending in ZrO₂, SrO at 2.1 Å, which ranks 0.03 J/m² behind: valence offset −0.87 eV, conduction offset +0.57 eV, dipole −1.27 eV and work of separation 0.74 J/m², with a bare ionisation energy of 6.39 eV for SrZrO₃ and O–Zn nearest across (its joined cell's furthest atom, of Zn, moved 0.79 Å)"], "bonding": "shortest distance across 1.95 Å (O–Zn, the film's atom first); contacts within 1.17 times their covalent radii and 0.7 Å of both atoms' shortest: O–Zn 3.9 per nm² at 1.95–2.07 Å, Sr–S 7.8 per nm² at 2.79–3.37 Å, Sr–Zn 1.0 per nm² at 3.18 Å", "structure": {"cell_A": [[-7.595, 5.37, 0.0], [-3.798, -10.741, 0.0], [0.0, 0.0, 51.2]], "symbols": "Zn S Zn S Zn S Zn S Zn S Zn S Zn S Zn S Zn S Zn S Zn S Zn S Zn S Zn S Zn S Zn S Zn S Zn S Zn S Zn S Zn S Zn S Zn S Zn S Zn S Zn S Zn S Zn S Zn S Zn S Zn S Zn S Zn S Zn S Zn S Zn S Zn S Zn S Zn S Zn S Zn S Zn S Zn S Zn S Zn S Zn S Zn S Zn S Zn S Zn S Zr O O Sr O Zr O O Sr O Zr O O Sr O Zr O O Sr O Zr O O Sr O Zr O O Sr O Zr O O Sr O Zr O O Sr O Zr O O Sr O Zr O O Sr O Zr O O Sr O Zr O O Sr O Zr O O Sr O Zr O O Sr O Zr O O Sr O Zr O O Sr O Zr O O Sr O Zr O O Sr O Zr O O Sr O Zr O O Sr O Zr O O Sr O Zr O O Sr O Zr O O Sr O Zr O O Sr O Zr O O Sr O Zr O O Sr O Zr O O Sr O Zr O O Sr O Zr O O Sr O Zr O O Sr O", "substrate_atoms": 100, "positions_from_the_learned_potential_A": [[-5.7, -2.3, 7.15], [-3.8, -1.25, 6.59], [-7.59, -5.37, 8.53], [-5.7, -4.03, 8.63], [-5.7, -2.67, 10.53], [-7.59, -1.32, 10.49], [-3.8, -0.0, 12.41], [-5.7, -4.03, 12.41], [-5.7, -2.69, 14.3], [-3.8, -1.34, 14.3], [-7.6, -5.37, 16.2], [-5.7, -4.03, 16.2], [-5.7, -2.69, 18.1], [-7.6, -1.34, 18.1], [-7.59, -5.32, 19.99], [-5.68, -4.01, 20.0], [-5.73, -2.74, 21.94], [-7.57, -1.34, 21.95], [-7.9, -5.74, 23.89], [-6.0, -4.12, 23.76], [-5.7, 3.07, 7.15], [-7.6, -6.62, 6.59], [-7.59, -0.0, 8.53], [-5.7, 1.34, 8.63], [-5.7, 2.7, 10.53], [-7.59, 4.05, 10.49], [-7.6, -5.37, 12.41], [-5.7, 1.34, 12.41], [-5.7, 2.69, 14.3], [-7.6, -6.71, 14.3], [-7.6, 0.0, 16.2], [-5.7, 1.34, 16.2], [-5.7, 2.69, 18.1], [-7.6, 4.03, 18.1], [-7.62, -0.02, 20.02], [-5.68, 1.25, 19.9], [-5.68, 2.66, 21.69], [-7.65, 3.92, 21.73], [-7.3, -0.14, 23.93], [-5.67, 1.42, 23.56], [-1.9, -2.3, 7.15], [-7.6, 4.12, 6.59], [-3.8, -5.37, 8.53], [-1.9, -4.03, 8.63], [-1.9, -2.67, 10.53], [-3.8, -1.32, 10.49], [-0.0, -0.0, 12.41], [-1.9, -4.03, 12.41], [-1.9, -2.69, 14.3], [-7.6, 4.03, 14.3], [-3.8, -5.37, 16.2], [-1.9, -4.03, 16.2], [-1.9, -2.69, 18.1], [-3.8, -1.34, 18.1], [-3.8, -5.39, 20.02], [-1.91, -4.04, 19.98], [-1.97, -2.79, 21.94], [-3.79, -1.34, 22.18], [-3.93, -5.04, 23.89], [-1.82, -4.14, 23.76], [-5.7, -7.67, 7.15], [-3.8, -6.62, 6.59], [-3.8, -0.0, 8.53], [-5.7, -9.4, 8.63], [-5.7, -8.05, 10.53], [-7.59, -6.69, 10.49], [-3.8, -5.37, 12.41], [-1.9, 1.34, 12.41], [-5.7, -8.06, 14.3], [-3.8, -6.71, 14.3], [-3.8, 0.0, 16.2], [-1.9, 1.34, 16.2], [-5.7, -8.06, 18.1], [-7.6, -6.71, 18.1], [-3.79, -0.1, 20.11], [-1.93, 1.33, 20.01], [-5.65, -7.95, 21.81], [-7.62, -6.75, 21.84], [-3.65, 0.45, 23.95], [-5.49, -9.17, 23.79], [-9.5, -2.3, 7.15], [-7.6, -1.25, 6.59], [-7.59, 5.37, 8.53], [-9.49, -4.03, 8.63], [-9.49, -2.67, 10.53], [-3.8, -6.69, 10.49], [-7.6, -0.0, 12.41], [-9.49, -4.03, 12.41], [-9.49, -2.69, 14.3], [-7.6, -1.34, 14.3], [0.0, 0.0, 16.2], [-9.49, -4.03, 16.2], [-9.49, -2.69, 18.1], [-3.8, -6.71, 18.1], [-3.8, -10.7, 19.9], [-9.51, -3.99, 20.01], [-9.49, -2.59, 21.92], [-3.79, -6.61, 22.01], [-3.81, -10.32, 22.87], [-9.52, -4.1, 23.68], [-2.79, 0.92, 44.41], [-4.68, -8.92, 44.24], [-1.83, -0.87, 44.61], [-11.34, -5.34, 42.53], [-2.78, 0.92, 42.44], [-2.78, 0.93, 40.35], [-4.67, -8.92, 40.3], [-1.81, -0.85, 40.42], [-11.33, -5.34, 38.3], [-2.78, 0.92, 38.3], [-2.78, 0.92, 36.22], [-4.68, -8.92, 36.22], [-1.83, -0.87, 36.22], [-11.33, -5.34, 34.14], [-2.78, 0.92, 34.14], [-2.78, 0.92, 32.06], [-4.68, -8.92, 32.06], [-1.83, -0.87, 32.06], [-0.14, 0.07, 30.09], [-2.65, 1.16, 30.0], [-2.85, 0.77, 27.89], [-4.65, -9.25, 27.61], [-2.07, -0.99, 28.53], [-11.09, -5.4, 25.98], [-3.47, 0.24, 25.94], [-4.68, -4.45, 44.41], [-2.78, -3.55, 44.24], [-3.73, -6.24, 44.61], [-9.44, 0.03, 42.53], [-4.68, -4.45, 42.44], [-4.68, -4.44, 40.35], [-2.77, -3.55, 40.3], [-3.7, -6.22, 40.42], [-9.43, 0.03, 38.3], [-4.68, -4.45, 38.3], [-4.68, -4.45, 36.22], [-2.78, -3.55, 36.22], [-3.73, -6.24, 36.22], [-9.43, 0.03, 34.14], [-4.68, -4.45, 34.14], [-4.68, -4.45, 32.06], [-2.78, -3.55, 32.06], [-3.73, -6.24, 32.06], [-9.26, 0.06, 30.01], [-4.86, -4.2, 29.98], [-4.65, -4.46, 27.93], [-2.65, -3.77, 28.08], [-4.09, -6.43, 28.36], [-9.39, -0.06, 26.32], [-4.18, -4.89, 25.95], [-6.58, -0.87, 44.41], [-4.68, 0.03, 44.24], [-5.63, -2.66, 44.61], [-3.74, -1.76, 42.53], [-6.58, -0.87, 42.44], [-6.58, -0.86, 40.35], [-4.67, 0.03, 40.3], [-5.6, -2.64, 40.42], [-3.73, -1.76, 38.3], [-6.58, -0.87, 38.3], [-6.58, -0.87, 36.22], [-4.68, 0.03, 36.22], [-5.63, -2.66, 36.22], [-3.73, -1.76, 34.14], [-6.58, -0.87, 34.14], [-6.58, -0.87, 32.06], [-4.68, 0.03, 32.06], [-5.63, -2.66, 32.06], [-3.91, -1.76, 30.04], [-6.61, -1.03, 29.97], [-6.54, -0.87, 27.89], [-4.86, 0.29, 28.33], [-5.32, -2.5, 27.53], [-3.45, -2.23, 25.71], [-7.03, -0.83, 25.76], [-8.48, 2.71, 44.41], [-6.58, 3.61, 44.24], [-7.53, 0.92, 44.61], [-5.64, 1.82, 42.53], [-8.48, 2.71, 42.44], [-8.48, 2.72, 40.35], [-6.57, 3.61, 40.3], [-7.5, 0.94, 40.42], [-5.63, 1.82, 38.3], [-8.48, 2.71, 38.3], [-8.48, 2.71, 36.22], [-6.58, 3.61, 36.22], [-7.53, 0.92, 36.22], [-5.63, 1.82, 34.14], [-8.48, 2.71, 34.14], [-8.48, 2.71, 32.06], [-6.58, 3.61, 32.06], [-7.53, 0.92, 32.06], [-5.7, 1.92, 30.05], [-8.2, 2.6, 30.05], [-8.48, 2.78, 27.97], [-6.46, 3.61, 27.94], [-7.51, 0.94, 27.85], [-5.56, 1.86, 26.3], [-1.02, -2.05, 26.08], [-8.48, -6.24, 44.41], [-6.58, -5.34, 44.24], [-7.53, -8.03, 44.61], [-5.64, -7.13, 42.53], [-8.48, -6.24, 42.44], [-8.48, -6.23, 40.35], [-6.57, -5.34, 40.3], [-7.5, -8.01, 40.42], [-5.63, -7.13, 38.3], [-8.48, -6.24, 38.3], [-8.48, -6.24, 36.22], [-6.58, -5.34, 36.22], [-7.53, -8.03, 36.22], [-5.63, -7.13, 34.14], [-8.48, -6.24, 34.14], [-8.48, -6.24, 32.06], [-6.58, -5.34, 32.06], [-7.53, -8.03, 32.06], [-5.77, -7.15, 30.09], [-8.3, -6.23, 29.93], [-8.35, -6.19, 27.83], [-6.64, -5.04, 27.78], [-7.25, -7.97, 27.74], [-5.4, -7.12, 26.09], [-8.29, -6.37, 25.68], [-10.38, -2.66, 44.41], [-8.48, -1.76, 44.24], [-9.42, -4.45, 44.61], [-7.54, -3.55, 42.53], [-10.37, -2.66, 42.44], [-10.38, -2.65, 40.35], [-8.47, -1.76, 40.3], [-9.4, -4.43, 40.42], [-7.53, -3.55, 38.3], [-10.38, -2.66, 38.3], [-10.38, -2.66, 36.22], [-8.48, -1.76, 36.22], [-9.43, -4.45, 36.22], [-7.53, -3.55, 34.14], [-10.38, -2.66, 34.14], [-10.38, -2.66, 32.06], [-8.48, -1.76, 32.06], [-9.43, -4.45, 32.06], [-7.59, -3.55, 30.08], [-10.36, -2.97, 30.02], [-2.87, -8.09, 27.95], [-8.48, -1.78, 28.13], [-9.4, -4.46, 27.6], [-7.75, -3.3, 26.03], [-2.83, -7.59, 26.04]], "relaxed_positions_A": [[-5.7, -2.3, 7.15], [-3.8, -1.25, 6.59], [-7.59, -5.37, 8.53], [-5.7, -4.03, 8.63], [-5.7, -2.67, 10.53], [-7.59, -1.32, 10.49], [-3.8, 0.0, 12.41], [-5.7, -4.03, 12.41], [-5.7, -2.69, 14.3], [-3.8, -1.34, 14.3], [-7.6, -5.37, 16.2], [-5.7, -4.03, 16.2], [-5.7, -2.69, 18.1], [-7.6, -1.34, 18.1], [-7.59, -5.32, 20.0], [-5.68, -4.01, 20.0], [-5.74, -2.73, 21.94], [-7.57, -1.33, 21.95], [-7.88, -5.73, 23.89], [-6.0, -4.1, 23.77], [-5.7, 3.07, 7.15], [-7.6, -6.62, 6.59], [-7.59, -0.0, 8.53], [-5.7, 1.34, 8.63], [-5.7, 2.7, 10.53], [-7.59, 4.05, 10.49], [-7.6, -5.37, 12.41], [-5.7, 1.34, 12.41], [-5.7, 2.69, 14.3], [-7.6, -6.71, 14.3], [-7.6, 0.0, 16.2], [-5.7, 1.34, 16.2], [-5.7, 2.69, 18.1], [-7.6, 4.03, 18.1], [-7.62, -0.01, 20.03], [-5.68, 1.25, 19.91], [-5.68, 2.67, 21.69], [-7.64, 3.92, 21.71], [-7.3, -0.15, 23.95], [-5.68, 1.43, 23.57], [-1.9, -2.3, 7.15], [-7.6, 4.12, 6.59], [-3.8, -5.37, 8.53], [-1.9, -4.03, 8.63], [-1.9, -2.67, 10.53], [-3.8, -1.32, 10.49], [0.0, 0.0, 12.41], [-1.9, -4.03, 12.41], [-1.9, -2.69, 14.3], [-7.6, 4.03, 14.3], [-3.8, -5.37, 16.2], [-1.9, -4.03, 16.2], [-1.9, -2.69, 18.1], [-3.8, -1.34, 18.1], [-3.8, -5.39, 20.03], [-1.91, -4.03, 19.98], [-1.98, -2.78, 21.94], [-3.79, -1.33, 22.18], [-3.93, -5.03, 23.92], [-1.82, -4.14, 23.77], [-5.7, -7.67, 7.15], [-3.8, -6.62, 6.59], [-3.8, -0.0, 8.53], [-5.7, -9.4, 8.63], [-5.7, -8.05, 10.53], [-7.59, -6.69, 10.49], [-3.8, -5.37, 12.41], [-1.9, 1.34, 12.41], [-5.7, -8.06, 14.3], [-3.8, -6.71, 14.3], [-3.8, 0.0, 16.2], [-1.9, 1.34, 16.2], [-5.7, -8.06, 18.1], [-7.6, -6.71, 18.1], [-3.79, -0.11, 20.12], [-1.92, 1.33, 20.0], [-5.65, -7.95, 21.81], [-7.61, -6.75, 21.84], [-3.66, 0.47, 23.97], [-5.48, -9.17, 23.8], [-9.5, -2.3, 7.15], [-7.6, -1.25, 6.59], [-7.59, 5.37, 8.53], [-9.49, -4.03, 8.63], [-9.49, -2.67, 10.53], [-3.8, -6.69, 10.49], [-7.6, 0.0, 12.41], [-9.49, -4.03, 12.41], [-9.49, -2.69, 14.3], [-7.6, -1.34, 14.3], [0.0, 0.0, 16.2], [-9.49, -4.03, 16.2], [-9.49, -2.69, 18.1], [-3.8, -6.71, 18.1], [-3.8, -10.7, 19.9], [-9.5, -3.99, 20.02], [-9.49, -2.59, 21.93], [-3.79, -6.6, 22.01], [-3.81, -10.33, 22.87], [-9.52, -4.1, 23.69], [-2.78, 0.92, 44.43], [-4.68, -8.92, 44.26], [-1.83, -0.87, 44.64], [-11.33, -5.34, 42.56], [-2.78, 0.92, 42.47], [-2.78, 0.92, 40.37], [-4.67, -8.92, 40.32], [-1.8, -0.86, 40.44], [-11.32, -5.35, 38.32], [-2.78, 0.92, 38.32], [-2.78, 0.92, 36.24], [-4.68, -8.93, 36.24], [-1.83, -0.87, 36.24], [-11.32, -5.35, 34.16], [-2.78, 0.92, 34.16], [-2.78, 0.92, 32.09], [-4.68, -8.93, 32.09], [-1.83, -0.87, 32.09], [-0.11, 0.05, 30.1], [-2.68, 1.14, 30.01], [-2.85, 0.77, 27.91], [-4.65, -9.25, 27.65], [-2.07, -0.99, 28.53], [-11.09, -5.4, 26.0], [-3.47, 0.25, 25.95], [-4.68, -4.45, 44.43], [-2.78, -3.55, 44.26], [-3.73, -6.24, 44.64], [-9.43, 0.03, 42.56], [-4.68, -4.46, 42.47], [-4.68, -4.45, 40.37], [-2.77, -3.55, 40.32], [-3.7, -6.23, 40.44], [-9.42, 0.02, 38.32], [-4.68, -4.45, 38.32], [-4.68, -4.45, 36.24], [-2.78, -3.56, 36.24], [-3.73, -6.24, 36.24], [-9.42, 0.02, 34.16], [-4.68, -4.45, 34.16], [-4.68, -4.45, 32.09], [-2.78, -3.56, 32.09], [-3.73, -6.24, 32.09], [-9.29, 0.05, 30.04], [-4.82, -4.21, 30.0], [-4.65, -4.46, 27.95], [-2.65, -3.76, 28.08], [-4.1, -6.43, 28.36], [-9.38, -0.07, 26.34], [-4.18, -4.91, 25.97], [-6.58, -0.87, 44.43], [-4.68, 0.03, 44.26], [-5.62, -2.66, 44.64], [-3.74, -1.76, 42.56], [-6.57, -0.88, 42.47], [-6.58, -0.87, 40.37], [-4.67, 0.03, 40.32], [-5.6, -2.65, 40.44], [-3.73, -1.77, 38.32], [-6.58, -0.87, 38.32], [-6.58, -0.87, 36.24], [-4.68, 0.02, 36.24], [-5.63, -2.66, 36.24], [-3.73, -1.77, 34.16], [-6.58, -0.87, 34.16], [-6.58, -0.87, 32.09], [-4.68, 0.02, 32.09], [-5.63, -2.66, 32.09], [-3.89, -1.77, 30.06], [-6.6, -1.03, 29.99], [-6.54, -0.87, 27.91], [-4.86, 0.3, 28.33], [-5.31, -2.49, 27.55], [-3.45, -2.22, 25.74], [-7.03, -0.84, 25.76], [-8.48, 2.71, 44.43], [-6.58, 3.61, 44.26], [-7.52, 0.92, 44.64], [-5.64, 1.82, 42.56], [-8.47, 2.71, 42.47], [-8.48, 2.71, 40.37], [-6.57, 3.61, 40.32], [-7.5, 0.93, 40.44], [-5.63, 1.82, 38.32], [-8.47, 2.71, 38.32], [-8.47, 2.71, 36.24], [-6.58, 3.61, 36.24], [-7.53, 0.92, 36.24], [-5.63, 1.82, 34.16], [-8.47, 2.71, 34.16], [-8.47, 2.71, 32.09], [-6.58, 3.61, 32.09], [-7.53, 0.92, 32.09], [-5.69, 1.9, 30.08], [-8.21, 2.61, 30.07], [-8.47, 2.78, 27.98], [-6.46, 3.61, 27.96], [-7.51, 0.94, 27.85], [-5.56, 1.87, 26.32], [-1.01, -2.05, 26.09], [-8.48, -6.24, 44.43], [-6.58, -5.34, 44.26], [-7.52, -8.03, 44.64], [-5.64, -7.13, 42.56], [-8.47, -6.25, 42.47], [-8.48, -6.24, 40.37], [-6.57, -5.34, 40.32], [-7.5, -8.02, 40.44], [-5.63, -7.14, 38.32], [-8.47, -6.24, 38.32], [-8.47, -6.24, 36.24], [-6.58, -5.35, 36.24], [-7.53, -8.03, 36.24], [-5.63, -7.14, 34.16], [-8.47, -6.24, 34.16], [-8.47, -6.24, 32.09], [-6.58, -5.35, 32.09], [-7.53, -8.03, 32.09], [-5.75, -7.17, 30.12], [-8.3, -6.23, 29.95], [-8.34, -6.19, 27.86], [-6.65, -5.01, 27.83], [-7.25, -7.96, 27.76], [-5.4, -7.12, 26.11], [-8.26, -6.34, 25.7], [-10.38, -2.66, 44.43], [-8.48, -1.76, 44.26], [-9.42, -4.45, 44.64], [-7.54, -3.55, 42.56], [-10.37, -2.67, 42.47], [-10.37, -2.66, 40.37], [-8.47, -1.76, 40.32], [-9.4, -4.44, 40.44], [-7.53, -3.56, 38.32], [-10.37, -2.66, 38.32], [-10.37, -2.66, 36.24], [-8.47, -1.77, 36.24], [-9.42, -4.45, 36.24], [-7.53, -3.56, 34.16], [-10.37, -2.66, 34.16], [-10.37, -2.66, 32.09], [-8.47, -1.77, 32.09], [-9.42, -4.45, 32.09], [-7.58, -3.55, 30.1], [-10.36, -2.94, 30.04], [-2.87, -8.09, 27.97], [-8.47, -1.79, 28.15], [-9.42, -4.46, 27.64], [-7.75, -3.31, 26.06], [-2.81, -7.59, 26.07]], "largest_force_eV_per_A": 0.056}, "run_times": ["structure search with the learned potential PET-MAD and D3 (250 atoms): 842 s on 16 vCPUs (AMD EPYC).", "r²SCAN+rVV10 potentials and edges of a bulk crystal in our DFT code, 2 runs (2 to 5 atoms): 4 s each on 16 vCPUs (AMD EPYC).", "HSE06 band edges of a bulk crystal in our DFT code, 2 runs (2 to 5 atoms): 7 to 9 s each on 16 vCPUs (AMD EPYC, Intel Xeon).", "r²SCAN+rVV10 relaxation of a slab in our DFT code, 5 runs (100 to 250 atoms): 61 to 1,491 s each on 16 vCPUs (AMD EPYC, Intel Xeon).", "r²SCAN+rVV10 single point of a slab in our DFT code, 2 runs (250 atoms): 190 to 293 s each on 60 vCPUs (AMD EPYC, Intel Xeon).", "r²SCAN+rVV10 single point of a slab in our DFT code, 3 runs (100 to 150 atoms): 78 to 144 s each on 16 vCPUs (AMD EPYC)."]}